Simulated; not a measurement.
{"material": "amorphous Si₉₁Mg₉ oxynitride with 36% N", "family": "silicate, aluminate and oxynitride glasses", "design": {"Al": 0, "Mg": 9, "Sr": 0, "La": 0, "Y": 0, "Sc": 0, "Ta": 0, "Ti": 0, "nitrogen": 36}, "nominal_atomic_percent": {"Si": 34.75, "Mg": 3.44, "O": 39.56, "N": 22.25}, "method": "One small cell of this glass, which a learned potential quenched from the melt. r²SCAN in the DFT code relaxed the atoms without spin, in a cell whose volume the potential had set, and HSE06 was run on the result. A gap lies between a cell's highest filled and lowest empty levels at Γ, so tail and defect states count. The formation energy is from the elements' crystals and O₂ and N₂ molecules, with no correction. The quench is many orders of magnitude faster than any real melt's, and the glass has no hydrogen or pores, so a deposited film may be denser or lighter. This composition may crystallise, unmix or lose nitrogen when it is really melted.", "check_against_measurements": "None of these values has been checked against measurements.", "atoms_in_the_cell": {"Mg": 3, "N": 18, "O": 32, "Si": 28}, "shows_crystalline_order": false, "formation_energy_ev_per_atom": -2.128, "r2scan_gap_ev": 3.042, "hse06_gap_ev": 3.994, "relaxation": {"converged": true, "steps": 7, "energy_change_ev": -0.146, "largest_force_left_ev_per_angstrom": 0.049}, "structure_from_the_learned_potential": {"cubic_cell_side_angstrom": 10.095, "positions_angstrom": {"Mg": [[2.088, 7.555, 3.401], [5.567, 2.987, 7.224], [7.699, 0.389, 7.326]], "N": [[8.428, 6.484, 5.441], [7.587, 9.906, 3.245], [7.43, 3.872, 5.947], [3.346, 9.811, 9.706], [5.621, 9.009, 1.365], [6.536, 3.909, 0.08], [3.661, 4.512, 0.888], [2.671, 1.72, 1.584], [2.847, 1.121, 4.354], [0.833, 5.709, 9.126], [1.713, 6.334, 4.937], [9.347, 0.429, 8.451], [6.652, 6.71, 9.727], [4.861, 2.827, 5.282], [8.341, 5.174, 8.221], [2.523, 7.714, 7.776], [0.271, 7.912, 6.851], [4.015, 7.329, 0.55]], "O": [[6.767, 1.807, 8.386], [5.167, 8.506, 8.162], [0.478, 0.547, 2.899], [1.612, 6.392, 1.562], [7.751, 8.573, 8.303], [9.94, 4.006, 4.429], [8.94, 5.403, 0.767], [9.764, 8.919, 4.526], [4.154, 2.331, 9.625], [5.876, 7.788, 4.185], [5.226, 10.002, 5.014], [6.206, 6.35, 2.086], [2.726, 8.651, 5.108], [0.399, 5.1, 6.677], [7.324, 3.185, 3.615], [6.37, 6.444, 7.054], [1.069, 3.959, 1.274], [8.276, 9.332, 0.711], [4.746, 4.4, 8.251], [5.596, 5.177, 4.346], [2.804, 9.273, 2.289], [0.021, 3.089, 8.015], [2.971, 3.66, 3.283], [8.864, 2.45, 0.009], [3.787, 6.502, 2.96], [1.46, 1.665, 9.405], [0.142, 8.194, 9.577], [6.715, 1.339, 0.981], [7.631, 9.132, 5.799], [2.179, 3.595, 5.603], [8.98, 1.536, 4.854], [3.528, 0.093, 6.996]], "Si": [[9.981, 1.839, 9.032], [8.953, 9.176, 9.33], [3.607, 9.01, 8.163], [1.088, 4.787, 5.273], [6.157, 3.711, 4.69], [9.971, 4.68, 8.098], [2.563, 3.431, 1.743], [0.503, 5.388, 0.693], [1.842, 7.566, 6.108], [2.908, 1.348, 10.003], [4.768, 3.892, 9.751], [0.918, 7.351, 8.404], [6.454, 7.522, 8.241], [7.227, 2.34, 9.893], [2.133, 0.681, 2.831], [8.575, 3.164, 4.721], [6.564, 9.212, 4.502], [3.62, 10.052, 5.365], [7.042, 9.97, 1.586], [7.619, 5.264, 9.798], [7.694, 5.536, 6.588], [3.899, 8.992, 0.998], [3.28, 2.824, 4.679], [5.382, 6.459, 3.466], [9.232, 0.225, 3.842], [5.739, 7.335, 0.88], [3.277, 6.096, 1.389], [9.05, 7.96, 5.705]]}}, "structure_relaxed_by_dft": {"cubic_cell_side_angstrom": 10.095, "positions_angstrom": {"Mg": [[2.126, 7.533, 3.433], [5.602, 3.093, 7.238], [7.63, 0.369, 7.363]], "N": [[8.404, 6.499, 5.41], [7.586, 9.915, 3.242], [7.43, 3.892, 5.919], [3.375, 9.818, 9.719], [5.646, 8.991, 1.353], [6.525, 3.892, 0.064], [3.656, 4.509, 0.904], [2.678, 1.729, 1.594], [2.844, 1.142, 4.372], [0.85, 5.706, 9.116], [1.726, 6.322, 4.956], [9.32, 0.42, 8.428], [6.652, 6.684, 9.721], [4.864, 2.855, 5.288], [8.349, 5.172, 8.217], [2.52, 7.747, 7.776], [0.271, 7.891, 6.852], [4.027, 7.325, 0.548]], "O": [[6.755, 1.838, 8.372], [5.187, 8.494, 8.16], [0.488, 0.525, 2.907], [1.616, 6.387, 1.571], [7.757, 8.534, 8.299], [9.951, 4.024, 4.405], [8.949, 5.379, 0.758], [9.758, 8.93, 4.553], [4.127, 2.344, 9.606], [5.853, 7.8, 4.187], [5.213, 10.018, 4.979], [6.199, 6.339, 2.085], [2.717, 8.663, 5.121], [0.336, 5.1, 6.66], [7.321, 3.175, 3.599], [6.38, 6.426, 7.039], [1.065, 3.958, 1.279], [8.282, 9.315, 0.704], [4.701, 4.447, 8.271], [5.589, 5.173, 4.328], [2.834, 9.284, 2.308], [0.051, 3.081, 8.027], [2.919, 3.672, 3.311], [8.857, 2.419, 0.002], [3.789, 6.498, 2.959], [1.44, 1.599, 9.42], [0.143, 8.191, 9.579], [6.696, 1.315, 0.962], [7.608, 9.161, 5.795], [2.171, 3.595, 5.644], [9.011, 1.571, 4.816], [3.568, 0.093, 7.006]], "Si": [[9.973, 1.821, 9.019], [8.956, 9.169, 9.315], [3.626, 9.003, 8.176], [1.08, 4.782, 5.293], [6.168, 3.714, 4.679], [9.981, 4.676, 8.095], [2.559, 3.438, 1.762], [0.505, 5.385, 0.677], [1.839, 7.564, 6.116], [2.902, 1.352, 10.01], [4.754, 3.9, 9.743], [0.914, 7.357, 8.403], [6.458, 7.488, 8.233], [7.223, 2.333, 9.889], [2.141, 0.687, 2.844], [8.579, 3.193, 4.692], [6.559, 9.219, 4.503], [3.617, 10.058, 5.374], [7.062, 9.965, 1.575], [7.619, 5.234, 9.79], [7.718, 5.54, 6.57], [3.926, 8.987, 1.008], [3.274, 2.851, 4.706], [5.386, 6.46, 3.468], [9.237, 0.231, 3.859], [5.759, 7.319, 0.877], [3.274, 6.09, 1.387], [9.046, 7.951, 5.717]]}}, "run_times": ["a learned potential's quench at 7 K/ps in LAMMPS, 4 melts to a run, 4 runs (396 to 403 atoms): 5,162 to 5,450 s each on 4 vCPUs (AMD EPYC).", "a learned potential's quench of 6 small cells in LAMMPS (81 atoms): 233 s on 4 vCPUs (AMD EPYC).", "r²SCAN relaxation, 6 runs (79 to 81 atoms): 23 to 66 s each on 16 vCPUs (AMD EPYC, Intel Xeon).", "r²SCAN single point, 6 runs (79 to 81 atoms): 8 to 22 s each on 16 vCPUs (AMD EPYC, Intel Xeon).", "HSE06 single point, 6 runs (79 to 81 atoms): 31 to 85 s each on 16 vCPUs (AMD EPYC, Intel Xeon)."]}